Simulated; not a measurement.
{"series": "Thermal ALD on tetragonal MoSi₂(112) with SiH4 and then H2", "what_changes": "the metal's precursor", "about": "These values are gathered from the members' own records, and the series may have further members that aren't given here. A pair of members is compared in the methods that have both. The methods disagree on it if two put it in opposite orders, each by more than any stated margin, and it's otherwise too close to tell if one is within that margin. Signs are counted likewise. A percentage is null where the mean size is within the margin. Agreement between methods doesn't show that they're right.", "quantities": [{"quantity": "the lowest temperature at which the film grows, limited or not, in K", "methods_and_checks": ["Our own mean-field simulations of thermal ALD on one face of the film, every 25 °C from 50 to 650 °C, with rate constants from plane-wave DFT: rev-vdW-DF2's structures and vibrations, and each functional's single points. The model has only the film's own surface and buries free carbon only where a quantity says so, so it can miss the decomposition that ends a real window. It assumes that by-products never return, so that an uphill cycle can run, that a dose of Si or B limits itself, and that just one layer of a compound film can react in a cycle, and mixes freely. It also assumes that H and a co-reactant's own species don't crowd the precursor's, though in DFT's layers they do. Many windows rest on that, so a note gives rev-vdW-DF2's value with shared crowding where it differs. Each cycle has its own list of steps, whose choice can change a carbon-bearing precursor's growth hundreds of times, and decide whether there is any. A full layer can jam, since a step's products need their whole size in it, which can give a false lack of growth. Growth can be very sensitive to those sizes: making one residue 7% smaller cut one cycle's a hundredfold, and giving fragments that differ only in H their own sizes, in place of one, moved some onsets by over 200 K, in several functionals alike. Growth counts as the film's where it's near its composition, the precursor doesn't go on depositing with its residues, and no one foreign solid stays favoured, with over one atom a nm² of its foreign elements on the face, through all the doses (in unlimited growth, the precursor's) of the last cycle, or of most of the last ones where they swing. One usually is after some dose, so a real film may be impure. Growth doesn't count as self-limited where a longer dose of the precursor, or of a co-reactant with Al or Zn, was found to raise the deposit steeply, to several layers. All four functionals put every checked deposition from a halide, a carbonyl or RuO4 too far uphill, by about half of its enthalpy's mean size, so a lack of growth, or etching, may be false even where they agree. This model missed our pass mark against published processes (70% of each outcome right, and temperatures within 50 K, better than guessing their median and 75% in order). So did an earlier version, whose cases guided its changes. It ran at its own doses, on flat faces, and is fitted to no case, but wasn't built blind to any. Growth counted, self-limited or not, at any temperature that the paper tried, unless one foreign solid stayed favoured. The figures are rev-vdW-DF2's. Its new cases are too few for a pass. Of 6 processes that grew the metal, it grew it in 3, but all of those are just old cases with one more dose. In 6 that grew an oxide or a nitride, it grew no metal, but nothing else either. For 7 precursors, its temperatures of decomposition were a mean 219 K from the published ones (42% of the absolute temperature; +162 K with its sign), or 120 K (23%; +40 K) if their carbon can become graphite, against 85 K for guessing their median. Many of the published ones are only upper bounds, and one is disputed. On the old cases, which are no test of the changes, it grew the metal in 19 of the 24 that did (RPBE in 4, and rev-vdW-DF2 in 2 if every adsorbate crowds every other), and wrongly in 3 of the 11 that didn't. It was off by 78 K (16%; +58 K) in 18 lowest reported temperatures of growth, against 47 K for guessing, and by 267 K (50%; +255 K) in 8 of decomposition, or 126 K (24%; +37 K) with graphite, against 86 K. Temperatures outside 50 to 650 °C count as those ends, and without graphite 9 of the 15 precursors didn't decompose below 650 °C. Most of the processes that grew the metal burn the ligands of Ru, Rh or Ir, and none confirms the model's growth from a chloride, or of a silicide or an aluminide. The model also missed our pass mark on published processes for Co, Cu, Ni, Pt, W and four nitrides, with no silicide or aluminide among them. They were listed beforehand, but the model was then changed after runs on closely related cycles, and a few weren't calculated. In rev-vdW-DF2 it grew the metal in 13 of 15 that did (7 if every adsorbate crowds every other, and 4 in RPBE), though two of those were only a Cu precursor's own decomposition. The count stayed at 13 until more of nitrogen's steps were added, which made it 14, but that came after these results had been seen, so the gain is no test. It grew the metal in just 2 of 12 more that had been set aside as poorer tests. It grew a conducting nitride in 2 of 10 that did, and only from 450 °C. Of 28 that gave an oxide, another nitride or nothing, it wrongly grew the conductor in 11 (4 with that crowding), and nothing in 14. With O₂ or O₃ as the only co-reactant, all 12 processes of Co, Cu, Ni and W really gave oxides, but it gave the metal in 7. It was off by a mean 122 K (23% of the absolute temperature; +89 K with its sign) in 11 lowest reported temperatures of growth, most of all on the nitrides, against 79 K for guessing their median. In 11 temperatures of decomposition, many only bounds and none on Cu or Ni, it was off by 264 K (51%; +264 K), or 135 K (26%; +84 K) with graphite, against 66 K. Those figures count as 650 °C the 2 that didn't grow below that, and the 7 that didn't decompose (1 with graphite)."], "members": [{"member": "Mo((CH3)3CN)2(N(CH3)2)2", "note": "None up to 923 K in rev-vdW-DF2, r²SCAN+rVV10, optB88-vdW and RPBE. The cycles already deposit from 723 K in rev-vdW-DF2 (solid Si3N4), 698 K in r²SCAN+rVV10 (solid Si3N4) and 773 K in optB88-vdW (solid Si3N4), and only the favouring of that solid keeps this from counting. How much of it would form wasn't calculated. Any metal from the precursor by itself grows at this compound face's rates, though it would soon cover the face, so such growth may be false. The precursor's carbon has no sink in the model's main runs, so any that stays shuts the face, and limits the growth by assumption. A lack of deposition by the precursor alone, or a window's upper end, is therefore no sign that it's stable. In the other limit, if its carbon can also become graphite with no barrier, which may be too easy, the precursor alone first goes on depositing at 500 °C in rev-vdW-DF2. Near or below the simulated amounts of N* and Si*, DFT's layers rebuild the face or react, so their saturation is unsure, and a real face may go on reacting."}, {"member": "Mo(C6H6)2", "note": "None up to 923 K in RPBE. With shared crowding, none. The cycles already deposit from 573 K in rev-vdW-DF2 (solid SiC), 598 K in r²SCAN+rVV10 (solid SiC) and 573 K in optB88-vdW (solid SiC), and only the favouring of that solid keeps this from counting. How much of it would form wasn't calculated. At 400 °C rev-vdW-DF2 favours solid C after Mo(C6H6)2, by 0.57 eV an atom. The model keeps such atoms on top, for another dose to remove, so a real film may be less pure, or that solid. Any metal from the precursor by itself grows at this compound face's rates, though it would soon cover the face, so such growth may be false. The precursor's carbon has no sink in the model's main runs, so any that stays shuts the face, and limits the growth by assumption. A lack of deposition by the precursor alone, or a window's upper end, is therefore no sign that it's stable. In the other limit, if its carbon can also become graphite with no barrier, which may be too easy, the precursor alone still stops up to 650 °C in rev-vdW-DF2. Other residues, or fragments that don't reach bare C, can still shut the face, so that is no sign of stability either. Near or below the simulated amounts of Si*, DFT's layers rebuild the face or react, so their saturation is unsure, and a real face may go on reacting.", "rev-vdW-DF2": 648.0, "r²SCAN+rVV10": 673.0, "optB88-vdW": 648.0}, {"member": "Mo(CO)6", "note": "None up to 923 K in rev-vdW-DF2, r²SCAN+rVV10, optB88-vdW and RPBE. The precursor's carbon has no sink in the model's main runs, so any that stays shuts the face, and limits the growth by assumption. A lack of deposition by the precursor alone, or a window's upper end, is therefore no sign that it's stable. In the other limit, if its carbon can also become graphite with no barrier, which may be too easy, the precursor alone still stops up to 650 °C in rev-vdW-DF2. Other residues, or fragments that don't reach bare C, can still shut the face, so that is no sign of stability either. Near or below the simulated amounts of Si*, DFT's layers rebuild the face or react, so their saturation is unsure, and a real face may go on reacting."}, {"member": "Mo(N(CH3)2)4", "note": "None up to 923 K in optB88-vdW and RPBE. With shared crowding, none. Any metal from the precursor by itself grows at this compound face's rates, though it would soon cover the face, so such growth may be false. The precursor's carbon has no sink in the model's main runs, so any that stays shuts the face, and limits the growth by assumption. A lack of deposition by the precursor alone, or a window's upper end, is therefore no sign that it's stable.", "rev-vdW-DF2": 423.0, "r²SCAN+rVV10": 473.0}, {"member": "Mo(PF3)6", "note": "None up to 923 K in rev-vdW-DF2, r²SCAN+rVV10, optB88-vdW and RPBE. Near or below the simulated amounts of Si*, DFT's layers rebuild the face or react, so their saturation is unsure, and a real face may go on reacting."}, {"member": "MoBr4", "note": "None up to 923 K in RPBE. With shared crowding, 748 K. At 350 °C rev-vdW-DF2 favours solid MoBr2 after MoBr4, by 0.09 eV an atom. The model keeps such atoms on top, for another dose to remove, so a real film may be less pure, or that solid. Any metal from the precursor by itself grows at this compound face's rates, though it would soon cover the face, so such growth may be false. MoBr3 leaves as fast as its vapour pressure in the model allows at 400 °C in r²SCAN+rVV10. That rate is an upper bound, and the pressure can be several powers of ten off, so any etching, onset or end of growth there is unsure. In rev-vdW-DF2 at 300 to 400 °C a dose converts or removes nearly all of the main solid in the one layer within reach, so with a deeper reach it might go on. Near or below the simulated amounts of Si*, DFT's layers rebuild the face or react, so their saturation is unsure, and a real face may go on reacting.", "rev-vdW-DF2": 573.0, "r²SCAN+rVV10": 598.0, "optB88-vdW": 598.0}, {"member": "MoCl4", "note": "With shared crowding, 798 K. At 375 °C rev-vdW-DF2 favours solid MoCl2 after MoCl4, by 0.07 eV an atom. The model keeps such atoms on top, for another dose to remove, so a real film may be less pure, or that solid. In rev-vdW-DF2 at 300 to 400 °C a dose converts or removes nearly all of the main solid in the one layer within reach, so with a deeper reach it might go on. Near or below the simulated amounts of Si*, DFT's layers rebuild the face or react, so their saturation is unsure, and a real face may go on reacting.", "rev-vdW-DF2": 598.0, "r²SCAN+rVV10": 648.0, "optB88-vdW": 623.0, "RPBE": 923.0}, {"member": "MoCl5", "note": "None up to 923 K in rev-vdW-DF2, r²SCAN+rVV10, optB88-vdW and RPBE. In rev-vdW-DF2 at 200 to 400 °C a dose converts or removes nearly all of the main solid in the one layer within reach, so with a deeper reach it might go on. Near or below the simulated amounts of Cl* and Si*, DFT's layers rebuild the face or react, so their saturation is unsure, and a real face may go on reacting."}, {"member": "MoF5", "note": "None up to 923 K in RPBE. With shared crowding, none. Any metal from the precursor by itself grows at this compound face's rates, though it would soon cover the face, so such growth may be false. That rate is an upper bound, and the pressure can be several powers of ten off, so any etching, onset or end of growth there is unsure. Growth counts as self-limited at 525 to 650 °C in rev-vdW-DF2; 275 to 650 °C in r²SCAN+rVV10; 325 to 650 °C in optB88-vdW, though it's unlimited at a lower temperature. Only thresholds tell the two apart, so it may still rise in step with the dose. In rev-vdW-DF2 at 400 °C a dose converts or removes nearly all of the main solid in the one layer within reach, so with a deeper reach it might go on. Near or below the simulated amounts of F* and Si*, DFT's layers rebuild the face or react, so their saturation is unsure, and a real face may go on reacting.", "rev-vdW-DF2": 648.0, "r²SCAN+rVV10": 573.0, "optB88-vdW": 598.0}, {"member": "MoF6", "note": "None up to 923 K in RPBE. With shared crowding, 723 K. In rev-vdW-DF2 at 250 to 400 °C a dose converts or removes nearly all of the main solid in the one layer within reach, so with a deeper reach it might go on. Near or below the simulated amounts of F* and Si*, DFT's layers rebuild the face or react, so their saturation is unsure, and a real face may go on reacting.", "rev-vdW-DF2": 573.0, "r²SCAN+rVV10": 598.0, "optB88-vdW": 598.0}, {"member": "MoH2Cp2", "note": "None up to 923 K in rev-vdW-DF2, r²SCAN+rVV10, optB88-vdW and RPBE. The cycles already deposit from 898 K in rev-vdW-DF2 (solid SiC) and 848 K in optB88-vdW (solid SiC), and only the favouring of that solid keeps this from counting. How much of it would form wasn't calculated. Any metal from the precursor by itself grows at this compound face's rates, though it would soon cover the face, so such growth may be false. The precursor's carbon has no sink in the model's main runs, so any that stays shuts the face, and limits the growth by assumption. A lack of deposition by the precursor alone, or a window's upper end, is therefore no sign that it's stable. In the other limit, if its carbon can also become graphite with no barrier, which may be too easy, the precursor alone still stops up to 650 °C in rev-vdW-DF2. Other residues, or fragments that don't reach bare C, can still shut the face, so that is no sign of stability either. Near or below the simulated amounts of Si*, DFT's layers rebuild the face or react, so their saturation is unsure, and a real face may go on reacting."}, {"member": "MoI4", "note": "None up to 923 K in RPBE. With shared crowding, 823 K. At 325 °C rev-vdW-DF2 favours solid MoI2 after MoI4, by 0.13 eV an atom. The model keeps such atoms on top, for another dose to remove, so a real film may be less pure, or that solid. Any metal from the precursor by itself grows at this compound face's rates, though it would soon cover the face, so such growth may be false. MoI3 leaves as fast as its vapour pressure in the model allows at 425 °C in r²SCAN+rVV10. That rate is an upper bound, and the pressure can be several powers of ten off, so any etching, onset or end of growth there is unsure. In rev-vdW-DF2 MoI4's dose is over 10,000 times its vapour pressure at 50 to 75 °C, so it would probably just condense there. The model doesn't let it, so any growth there may be false. In rev-vdW-DF2 at 225 to 400 °C a dose converts or removes nearly all of the main solid in the one layer within reach, so with a deeper reach it might go on. Near or below the simulated amounts of Si*, DFT's layers rebuild the face or react, so their saturation is unsure, and a real face may go on reacting.", "rev-vdW-DF2": 548.0, "r²SCAN+rVV10": 523.0, "optB88-vdW": 598.0}, {"member": "MoO2Br2", "note": "None up to 923 K in r²SCAN+rVV10 and RPBE. The cycles already deposit from 848 K in rev-vdW-DF2 (solid SiO2) and 848 K in optB88-vdW (solid SiO2), and only the favouring of that solid keeps this from counting. How much of it would form wasn't calculated. SiO leaves as fast as its vapour pressure in the model allows at 550 to 650 °C in rev-vdW-DF2; 550 to 650 °C in optB88-vdW; 425 to 475 °C in RPBE. That rate is an upper bound, and the pressure can be several powers of ten off, so any etching, onset or end of growth there is unsure. Near or below the simulated amounts of O*, DFT's layers rebuild the face or react, so their saturation is unsure, and a real face may go on reacting.", "rev-vdW-DF2": 923.0, "optB88-vdW": 923.0}, {"member": "MoO2Cl2", "note": "None up to 923 K in r²SCAN+rVV10 and RPBE. With shared crowding, none. The cycles already deposit from 848 K in rev-vdW-DF2 (solid SiO2) and 848 K in optB88-vdW (solid SiO2), and only the favouring of that solid keeps this from counting. How much of it would form wasn't calculated. SiO leaves as fast as its vapour pressure in the model allows at 550 to 650 °C in rev-vdW-DF2; 550 to 650 °C in optB88-vdW; 425 to 475 °C in RPBE. That rate is an upper bound, and the pressure can be several powers of ten off, so any etching, onset or end of growth there is unsure. Near or below the simulated amounts of O*, DFT's layers rebuild the face or react, so their saturation is unsure, and a real face may go on reacting.", "rev-vdW-DF2": 923.0, "optB88-vdW": 923.0}, {"member": "MoOCl4", "note": "None up to 923 K in rev-vdW-DF2, r²SCAN+rVV10, optB88-vdW and RPBE. The cycles already deposit from 848 K in rev-vdW-DF2 (solid SiO2) and 873 K in optB88-vdW (solid SiO2), and only the favouring of that solid keeps this from counting. How much of it would form wasn't calculated. SiO leaves as fast as its vapour pressure in the model allows at 550 to 650 °C in rev-vdW-DF2; 550 to 650 °C in optB88-vdW; 425 to 475 °C in RPBE. That rate is an upper bound, and the pressure can be several powers of ten off, so any etching, onset or end of growth there is unsure. Near or below the simulated amounts of Cl*, O* and Si*, DFT's layers rebuild the face or react, so their saturation is unsure, and a real face may go on reacting."}], "agreement": {"margin": 25.0, "all methods but RPBE": {"on_each_member's_sign": {"agree": 9, "disagree": 0}, "on_each_pair's_order": {"agree": 21, "disagree": 1, "too_close_to_tell": 12}}, "all methods": {"on_each_member's_sign": {"agree": 9, "disagree": 0}, "on_each_pair's_order": {"agree": 21, "disagree": 1, "too_close_to_tell": 12}}, "optB88-vdW against rev-vdW-DF2": {"on_each_member's_sign": {"agree": 8, "disagree": 0}, "on_each_pair's_order": {"agree": 15, "disagree": 0, "too_close_to_tell": 13}, "mean_difference": 9.38, "mean_absolute_difference_as_percent_of_the_mean_size": 3.2, "mean_absolute_difference_in_changes_between_members_as_percent_of_their_mean_size": 19.9}, "r²SCAN+rVV10 against rev-vdW-DF2": {"on_each_member's_sign": {"agree": 7, "disagree": 0}, "on_each_pair's_order": {"agree": 11, "disagree": 1, "too_close_to_tell": 9}, "mean_difference": 10.7, "mean_absolute_difference_as_percent_of_the_mean_size": 6.9, "mean_absolute_difference_in_changes_between_members_as_percent_of_their_mean_size": 58.3}}}, {"quantity": "the lowest temperature at which the precursor by itself goes on depositing its metal, or a carbide, nitride, oxide or phosphide of it, in K", "methods_and_checks": ["Our own mean-field simulations of thermal ALD on one face of the film, every 25 °C from 50 to 650 °C, with rate constants from plane-wave DFT: rev-vdW-DF2's structures and vibrations, and each functional's single points. The model has only the film's own surface and buries free carbon only where a quantity says so, so it can miss the decomposition that ends a real window. It assumes that by-products never return, so that an uphill cycle can run, that a dose of Si or B limits itself, and that just one layer of a compound film can react in a cycle, and mixes freely. It also assumes that H and a co-reactant's own species don't crowd the precursor's, though in DFT's layers they do. Many windows rest on that, so a note gives rev-vdW-DF2's value with shared crowding where it differs. Each cycle has its own list of steps, whose choice can change a carbon-bearing precursor's growth hundreds of times, and decide whether there is any. A full layer can jam, since a step's products need their whole size in it, which can give a false lack of growth. Growth can be very sensitive to those sizes: making one residue 7% smaller cut one cycle's a hundredfold, and giving fragments that differ only in H their own sizes, in place of one, moved some onsets by over 200 K, in several functionals alike. Growth counts as the film's where it's near its composition, the precursor doesn't go on depositing with its residues, and no one foreign solid stays favoured, with over one atom a nm² of its foreign elements on the face, through all the doses (in unlimited growth, the precursor's) of the last cycle, or of most of the last ones where they swing. One usually is after some dose, so a real film may be impure. Growth doesn't count as self-limited where a longer dose of the precursor, or of a co-reactant with Al or Zn, was found to raise the deposit steeply, to several layers. All four functionals put every checked deposition from a halide, a carbonyl or RuO4 too far uphill, by about half of its enthalpy's mean size, so a lack of growth, or etching, may be false even where they agree. This model missed our pass mark against published processes (70% of each outcome right, and temperatures within 50 K, better than guessing their median and 75% in order). So did an earlier version, whose cases guided its changes. It ran at its own doses, on flat faces, and is fitted to no case, but wasn't built blind to any. Growth counted, self-limited or not, at any temperature that the paper tried, unless one foreign solid stayed favoured. The figures are rev-vdW-DF2's. Its new cases are too few for a pass. Of 6 processes that grew the metal, it grew it in 3, but all of those are just old cases with one more dose. In 6 that grew an oxide or a nitride, it grew no metal, but nothing else either. For 7 precursors, its temperatures of decomposition were a mean 219 K from the published ones (42% of the absolute temperature; +162 K with its sign), or 120 K (23%; +40 K) if their carbon can become graphite, against 85 K for guessing their median. Many of the published ones are only upper bounds, and one is disputed. On the old cases, which are no test of the changes, it grew the metal in 19 of the 24 that did (RPBE in 4, and rev-vdW-DF2 in 2 if every adsorbate crowds every other), and wrongly in 3 of the 11 that didn't. It was off by 78 K (16%; +58 K) in 18 lowest reported temperatures of growth, against 47 K for guessing, and by 267 K (50%; +255 K) in 8 of decomposition, or 126 K (24%; +37 K) with graphite, against 86 K. Temperatures outside 50 to 650 °C count as those ends, and without graphite 9 of the 15 precursors didn't decompose below 650 °C. Most of the processes that grew the metal burn the ligands of Ru, Rh or Ir, and none confirms the model's growth from a chloride, or of a silicide or an aluminide. The model also missed our pass mark on published processes for Co, Cu, Ni, Pt, W and four nitrides, with no silicide or aluminide among them. They were listed beforehand, but the model was then changed after runs on closely related cycles, and a few weren't calculated. In rev-vdW-DF2 it grew the metal in 13 of 15 that did (7 if every adsorbate crowds every other, and 4 in RPBE), though two of those were only a Cu precursor's own decomposition. The count stayed at 13 until more of nitrogen's steps were added, which made it 14, but that came after these results had been seen, so the gain is no test. It grew the metal in just 2 of 12 more that had been set aside as poorer tests. It grew a conducting nitride in 2 of 10 that did, and only from 450 °C. Of 28 that gave an oxide, another nitride or nothing, it wrongly grew the conductor in 11 (4 with that crowding), and nothing in 14. With O₂ or O₃ as the only co-reactant, all 12 processes of Co, Cu, Ni and W really gave oxides, but it gave the metal in 7. It was off by a mean 122 K (23% of the absolute temperature; +89 K with its sign) in 11 lowest reported temperatures of growth, most of all on the nitrides, against 79 K for guessing their median. In 11 temperatures of decomposition, many only bounds and none on Cu or Ni, it was off by 264 K (51%; +264 K), or 135 K (26%; +84 K) with graphite, against 66 K. Those figures count as 650 °C the 2 that didn't grow below that, and the 7 that didn't decompose (1 with graphite)."], "members": [{"member": "Mo((CH3)3CN)2(N(CH3)2)2", "note": "No temperature can be given in RPBE. With shared crowding, 573 K. Any metal from the precursor by itself grows at this compound face's rates, though it would soon cover the face, so such growth may be false. The precursor's carbon has no sink in the model's main runs, so any that stays shuts the face, and limits the growth by assumption. A lack of deposition by the precursor alone, or a window's upper end, is therefore no sign that it's stable. In the other limit, if its carbon can also become graphite with no barrier, which may be too easy, the precursor alone first goes on depositing at 500 °C in rev-vdW-DF2. Near or below the simulated amounts of N*, DFT's layers rebuild the face or react, so their saturation is unsure, and a real face may go on reacting.", "rev-vdW-DF2": 773.0, "r²SCAN+rVV10": 523.0, "optB88-vdW": 798.0}, {"member": "Mo(C6H6)2", "note": "No temperature can be given in rev-vdW-DF2, r²SCAN+rVV10 and RPBE. Any metal from the precursor by itself grows at this compound face's rates, though it would soon cover the face, so such growth may be false. The precursor's carbon has no sink in the model's main runs, so any that stays shuts the face, and limits the growth by assumption. A lack of deposition by the precursor alone, or a window's upper end, is therefore no sign that it's stable. In the other limit, if its carbon can also become graphite with no barrier, which may be too easy, the precursor alone still stops up to 650 °C in rev-vdW-DF2. Other residues, or fragments that don't reach bare C, can still shut the face, so that is no sign of stability either.", "optB88-vdW": 923.0}, {"member": "Mo(CO)6", "note": "No temperature can be given in rev-vdW-DF2, r²SCAN+rVV10, optB88-vdW and RPBE. The precursor's carbon has no sink in the model's main runs, so any that stays shuts the face, and limits the growth by assumption. A lack of deposition by the precursor alone, or a window's upper end, is therefore no sign that it's stable. In the other limit, if its carbon can also become graphite with no barrier, which may be too easy, the precursor alone still stops up to 650 °C in rev-vdW-DF2. Other residues, or fragments that don't reach bare C, can still shut the face, so that is no sign of stability either."}, {"member": "Mo(N(CH3)2)4", "note": "No temperature can be given in RPBE. Any metal from the precursor by itself grows at this compound face's rates, though it would soon cover the face, so such growth may be false. The precursor's carbon has no sink in the model's main runs, so any that stays shuts the face, and limits the growth by assumption. A lack of deposition by the precursor alone, or a window's upper end, is therefore no sign that it's stable.", "rev-vdW-DF2": 448.0, "r²SCAN+rVV10": 498.0, "optB88-vdW": 448.0}, {"member": "Mo(PF3)6", "note": "None up to 923 K in rev-vdW-DF2, r²SCAN+rVV10, optB88-vdW and RPBE."}, {"member": "MoBr4", "note": "None up to 923 K in r²SCAN+rVV10. Any metal from the precursor by itself grows at this compound face's rates, though it would soon cover the face, so such growth may be false. MoBr3 leaves as fast as its vapour pressure in the model allows at 400 °C in r²SCAN+rVV10. That rate is an upper bound, and the pressure can be several powers of ten off, so any etching, onset or end of growth there is unsure.", "rev-vdW-DF2": 798.0, "optB88-vdW": 848.0, "RPBE": 923.0}, {"member": "MoCl4", "note": "None up to 923 K in rev-vdW-DF2, r²SCAN+rVV10, optB88-vdW and RPBE. "}, {"member": "MoCl5", "note": "None up to 923 K in rev-vdW-DF2, r²SCAN+rVV10, optB88-vdW and RPBE. Near or below the simulated amounts of Cl*, DFT's layers rebuild the face or react, so their saturation is unsure, and a real face may go on reacting."}, {"member": "MoF5", "note": "None up to 923 K in RPBE. Perhaps lower in rev-vdW-DF2 and optB88-vdW. Any metal from the precursor by itself grows at this compound face's rates, though it would soon cover the face, so such growth may be false. That rate is an upper bound, and the pressure can be several powers of ten off, so any etching, onset or end of growth there is unsure. Near or below the simulated amounts of F*, DFT's layers rebuild the face or react, so their saturation is unsure, and a real face may go on reacting.", "rev-vdW-DF2": 323.0, "r²SCAN+rVV10": 398.0, "optB88-vdW": 323.0}, {"member": "MoF6", "note": "None up to 923 K in rev-vdW-DF2, r²SCAN+rVV10, optB88-vdW and RPBE. Near or below the simulated amounts of F*, DFT's layers rebuild the face or react, so their saturation is unsure, and a real face may go on reacting."}, {"member": "MoH2Cp2", "note": "No temperature can be given in rev-vdW-DF2, r²SCAN+rVV10 and RPBE. Any metal from the precursor by itself grows at this compound face's rates, though it would soon cover the face, so such growth may be false. The precursor's carbon has no sink in the model's main runs, so any that stays shuts the face, and limits the growth by assumption. A lack of deposition by the precursor alone, or a window's upper end, is therefore no sign that it's stable. In the other limit, if its carbon can also become graphite with no barrier, which may be too easy, the precursor alone still stops up to 650 °C in rev-vdW-DF2. Other residues, or fragments that don't reach bare C, can still shut the face, so that is no sign of stability either.", "optB88-vdW": 898.0}, {"member": "MoI4", "note": "Any metal from the precursor by itself grows at this compound face's rates, though it would soon cover the face, so such growth may be false. MoI3 leaves as fast as its vapour pressure in the model allows at 425 °C in r²SCAN+rVV10. That rate is an upper bound, and the pressure can be several powers of ten off, so any etching, onset or end of growth there is unsure. In rev-vdW-DF2 MoI4's dose is over 10,000 times its vapour pressure at 50 to 75 °C, so it would probably just condense there. The model doesn't let it, so any growth there may be false.", "rev-vdW-DF2": 573.0, "r²SCAN+rVV10": 598.0, "optB88-vdW": 598.0, "RPBE": 573.0}, {"member": "MoO2Br2", "note": "None up to 923 K in rev-vdW-DF2, r²SCAN+rVV10, optB88-vdW and RPBE. SiO leaves as fast as its vapour pressure in the model allows at 550 °C in rev-vdW-DF2; 450 °C in RPBE. That rate is an upper bound, and the pressure can be several powers of ten off, so any etching, onset or end of growth there is unsure. Near or below the simulated amounts of O*, DFT's layers rebuild the face or react, so their saturation is unsure, and a real face may go on reacting."}, {"member": "MoO2Cl2", "note": "None up to 923 K in rev-vdW-DF2, r²SCAN+rVV10, optB88-vdW and RPBE. SiO leaves as fast as its vapour pressure in the model allows at 550 °C in rev-vdW-DF2. That rate is an upper bound, and the pressure can be several powers of ten off, so any etching, onset or end of growth there is unsure. Near or below the simulated amounts of O*, DFT's layers rebuild the face or react, so their saturation is unsure, and a real face may go on reacting."}, {"member": "MoOCl4", "note": "None up to 923 K in rev-vdW-DF2, r²SCAN+rVV10, optB88-vdW and RPBE. Near or below the simulated amounts of Cl* and O*, DFT's layers rebuild the face or react, so their saturation is unsure, and a real face may go on reacting."}], "agreement": {"margin": 25.0, "all methods but RPBE": {"on_each_member's_sign": {"agree": 5, "disagree": 0}, "on_each_pair's_order": {"agree": 7, "disagree": 1, "too_close_to_tell": 2}}, "all methods": {"on_each_member's_sign": {"agree": 5, "disagree": 0}, "on_each_pair's_order": {"agree": 7, "disagree": 1, "too_close_to_tell": 2}}, "rev-vdW-DF2 against optB88-vdW": {"on_each_member's_sign": {"agree": 5, "disagree": 0}, "on_each_pair's_order": {"agree": 9, "disagree": 0, "too_close_to_tell": 1}, "mean_difference": -20.0, "mean_absolute_difference_as_percent_of_the_mean_size": 3.3, "mean_absolute_difference_in_changes_between_members_as_percent_of_their_mean_size": 8.9}, "r²SCAN+rVV10 against optB88-vdW": {"on_each_member's_sign": {"agree": 4, "disagree": 0}, "on_each_pair's_order": {"agree": 4, "disagree": 1, "too_close_to_tell": 1}, "mean_difference": -37.5, "mean_absolute_difference_as_percent_of_the_mean_size": 18.5, "mean_absolute_difference_in_changes_between_members_as_percent_of_their_mean_size": 69.8}, "RPBE against optB88-vdW": {"on_each_member's_sign": {"agree": 2, "disagree": 0}, "on_each_pair's_order": {"agree": 1, "disagree": 0}, "mean_difference": 25.0, "mean_absolute_difference_as_percent_of_the_mean_size": 6.9, "mean_absolute_difference_in_changes_between_members_as_percent_of_their_mean_size": 40.0}}}, {"quantity": "the lowest temperature at which one dose of the precursor by itself leaves a C atom a nm² in broken ligands, in K", "methods_and_checks": ["Our own mean-field simulations of thermal ALD on one face of the film, every 25 °C from 50 to 650 °C, with rate constants from plane-wave DFT: rev-vdW-DF2's structures and vibrations, and each functional's single points. The model has only the film's own surface and buries free carbon only where a quantity says so, so it can miss the decomposition that ends a real window. It assumes that by-products never return, so that an uphill cycle can run, that a dose of Si or B limits itself, and that just one layer of a compound film can react in a cycle, and mixes freely. It also assumes that H and a co-reactant's own species don't crowd the precursor's, though in DFT's layers they do. Many windows rest on that, so a note gives rev-vdW-DF2's value with shared crowding where it differs. Each cycle has its own list of steps, whose choice can change a carbon-bearing precursor's growth hundreds of times, and decide whether there is any. A full layer can jam, since a step's products need their whole size in it, which can give a false lack of growth. Growth can be very sensitive to those sizes: making one residue 7% smaller cut one cycle's a hundredfold, and giving fragments that differ only in H their own sizes, in place of one, moved some onsets by over 200 K, in several functionals alike. Growth counts as the film's where it's near its composition, the precursor doesn't go on depositing with its residues, and no one foreign solid stays favoured, with over one atom a nm² of its foreign elements on the face, through all the doses (in unlimited growth, the precursor's) of the last cycle, or of most of the last ones where they swing. One usually is after some dose, so a real film may be impure. Growth doesn't count as self-limited where a longer dose of the precursor, or of a co-reactant with Al or Zn, was found to raise the deposit steeply, to several layers. All four functionals put every checked deposition from a halide, a carbonyl or RuO4 too far uphill, by about half of its enthalpy's mean size, so a lack of growth, or etching, may be false even where they agree. This model missed our pass mark against published processes (70% of each outcome right, and temperatures within 50 K, better than guessing their median and 75% in order). So did an earlier version, whose cases guided its changes. It ran at its own doses, on flat faces, and is fitted to no case, but wasn't built blind to any. Growth counted, self-limited or not, at any temperature that the paper tried, unless one foreign solid stayed favoured. The figures are rev-vdW-DF2's. Its new cases are too few for a pass. Of 6 processes that grew the metal, it grew it in 3, but all of those are just old cases with one more dose. In 6 that grew an oxide or a nitride, it grew no metal, but nothing else either. For 7 precursors, its temperatures of decomposition were a mean 219 K from the published ones (42% of the absolute temperature; +162 K with its sign), or 120 K (23%; +40 K) if their carbon can become graphite, against 85 K for guessing their median. Many of the published ones are only upper bounds, and one is disputed. On the old cases, which are no test of the changes, it grew the metal in 19 of the 24 that did (RPBE in 4, and rev-vdW-DF2 in 2 if every adsorbate crowds every other), and wrongly in 3 of the 11 that didn't. It was off by 78 K (16%; +58 K) in 18 lowest reported temperatures of growth, against 47 K for guessing, and by 267 K (50%; +255 K) in 8 of decomposition, or 126 K (24%; +37 K) with graphite, against 86 K. Temperatures outside 50 to 650 °C count as those ends, and without graphite 9 of the 15 precursors didn't decompose below 650 °C. Most of the processes that grew the metal burn the ligands of Ru, Rh or Ir, and none confirms the model's growth from a chloride, or of a silicide or an aluminide. The model also missed our pass mark on published processes for Co, Cu, Ni, Pt, W and four nitrides, with no silicide or aluminide among them. They were listed beforehand, but the model was then changed after runs on closely related cycles, and a few weren't calculated. In rev-vdW-DF2 it grew the metal in 13 of 15 that did (7 if every adsorbate crowds every other, and 4 in RPBE), though two of those were only a Cu precursor's own decomposition. The count stayed at 13 until more of nitrogen's steps were added, which made it 14, but that came after these results had been seen, so the gain is no test. It grew the metal in just 2 of 12 more that had been set aside as poorer tests. It grew a conducting nitride in 2 of 10 that did, and only from 450 °C. Of 28 that gave an oxide, another nitride or nothing, it wrongly grew the conductor in 11 (4 with that crowding), and nothing in 14. With O₂ or O₃ as the only co-reactant, all 12 processes of Co, Cu, Ni and W really gave oxides, but it gave the metal in 7. It was off by a mean 122 K (23% of the absolute temperature; +89 K with its sign) in 11 lowest reported temperatures of growth, most of all on the nitrides, against 79 K for guessing their median. In 11 temperatures of decomposition, many only bounds and none on Cu or Ni, it was off by 264 K (51%; +264 K), or 135 K (26%; +84 K) with graphite, against 66 K. Those figures count as 650 °C the 2 that didn't grow below that, and the 7 that didn't decompose (1 with graphite)."], "members": [{"member": "Mo((CH3)3CN)2(N(CH3)2)2", "note": "None up to 923 K in rev-vdW-DF2, r²SCAN+rVV10, optB88-vdW and RPBE. Any metal from the precursor by itself grows at this compound face's rates, though it would soon cover the face, so such growth may be false. The precursor's carbon has no sink in the model's main runs, so any that stays shuts the face, and limits the growth by assumption. A lack of deposition by the precursor alone, or a window's upper end, is therefore no sign that it's stable. In the other limit, if its carbon can also become graphite with no barrier, which may be too easy, the precursor alone first goes on depositing at 500 °C in rev-vdW-DF2. Near or below the simulated amounts of N*, DFT's layers rebuild the face or react, so their saturation is unsure, and a real face may go on reacting."}, {"member": "Mo(C6H6)2", "note": "None up to 923 K in RPBE. Perhaps lower in rev-vdW-DF2, r²SCAN+rVV10 and optB88-vdW. Any metal from the precursor by itself grows at this compound face's rates, though it would soon cover the face, so such growth may be false. The precursor's carbon has no sink in the model's main runs, so any that stays shuts the face, and limits the growth by assumption. A lack of deposition by the precursor alone, or a window's upper end, is therefore no sign that it's stable. In the other limit, if its carbon can also become graphite with no barrier, which may be too easy, the precursor alone still stops up to 650 °C in rev-vdW-DF2. Other residues, or fragments that don't reach bare C, can still shut the face, so that is no sign of stability either.", "rev-vdW-DF2": 323.0, "r²SCAN+rVV10": 323.0, "optB88-vdW": 323.0}, {"member": "Mo(CO)6", "note": "None up to 923 K in rev-vdW-DF2, r²SCAN+rVV10, optB88-vdW and RPBE. The precursor's carbon has no sink in the model's main runs, so any that stays shuts the face, and limits the growth by assumption. A lack of deposition by the precursor alone, or a window's upper end, is therefore no sign that it's stable. In the other limit, if its carbon can also become graphite with no barrier, which may be too easy, the precursor alone still stops up to 650 °C in rev-vdW-DF2. Other residues, or fragments that don't reach bare C, can still shut the face, so that is no sign of stability either."}, {"member": "Mo(N(CH3)2)4", "note": "None up to 923 K in RPBE. Perhaps lower in rev-vdW-DF2, r²SCAN+rVV10 and optB88-vdW. With shared crowding, none. Any metal from the precursor by itself grows at this compound face's rates, though it would soon cover the face, so such growth may be false. The precursor's carbon has no sink in the model's main runs, so any that stays shuts the face, and limits the growth by assumption. A lack of deposition by the precursor alone, or a window's upper end, is therefore no sign that it's stable.", "rev-vdW-DF2": 323.0, "r²SCAN+rVV10": 323.0, "optB88-vdW": 323.0}, {"member": "MoH2Cp2", "note": "None up to 923 K in RPBE. Perhaps lower in rev-vdW-DF2, r²SCAN+rVV10 and optB88-vdW. With shared crowding, 673 K. Any metal from the precursor by itself grows at this compound face's rates, though it would soon cover the face, so such growth may be false. The precursor's carbon has no sink in the model's main runs, so any that stays shuts the face, and limits the growth by assumption. A lack of deposition by the precursor alone, or a window's upper end, is therefore no sign that it's stable. In the other limit, if its carbon can also become graphite with no barrier, which may be too easy, the precursor alone still stops up to 650 °C in rev-vdW-DF2. Other residues, or fragments that don't reach bare C, can still shut the face, so that is no sign of stability either.", "rev-vdW-DF2": 323.0, "r²SCAN+rVV10": 323.0, "optB88-vdW": 323.0}], "agreement": {"margin": 25.0, "all methods": {"on_each_member's_sign": {"agree": 3, "disagree": 0}, "on_each_pair's_order": {"agree": 0, "disagree": 0, "too_close_to_tell": 3}}, "r²SCAN+rVV10 against rev-vdW-DF2": {"on_each_member's_sign": {"agree": 3, "disagree": 0}, "on_each_pair's_order": {"agree": 0, "disagree": 0, "too_close_to_tell": 3}, "mean_difference": 0.0, "mean_absolute_difference_as_percent_of_the_mean_size": 0.0, "mean_absolute_difference_in_changes_between_members_as_percent_of_their_mean_size": null}, "optB88-vdW against rev-vdW-DF2": {"on_each_member's_sign": {"agree": 3, "disagree": 0}, "on_each_pair's_order": {"agree": 0, "disagree": 0, "too_close_to_tell": 3}, "mean_difference": 0.0, "mean_absolute_difference_as_percent_of_the_mean_size": 0.0, "mean_absolute_difference_in_changes_between_members_as_percent_of_their_mean_size": null}}}, {"quantity": "the lowest temperature at which the precursor by itself goes on depositing if its carbon can also become graphite with no barrier, in K", "methods_and_checks": ["Our own mean-field simulations of thermal ALD on one face of the film, every 25 °C from 50 to 650 °C, with rate constants from plane-wave DFT: rev-vdW-DF2's structures and vibrations, and each functional's single points. The model has only the film's own surface and buries free carbon only where a quantity says so, so it can miss the decomposition that ends a real window. It assumes that by-products never return, so that an uphill cycle can run, that a dose of Si or B limits itself, and that just one layer of a compound film can react in a cycle, and mixes freely. It also assumes that H and a co-reactant's own species don't crowd the precursor's, though in DFT's layers they do. Many windows rest on that, so a note gives rev-vdW-DF2's value with shared crowding where it differs. Each cycle has its own list of steps, whose choice can change a carbon-bearing precursor's growth hundreds of times, and decide whether there is any. A full layer can jam, since a step's products need their whole size in it, which can give a false lack of growth. Growth can be very sensitive to those sizes: making one residue 7% smaller cut one cycle's a hundredfold, and giving fragments that differ only in H their own sizes, in place of one, moved some onsets by over 200 K, in several functionals alike. Growth counts as the film's where it's near its composition, the precursor doesn't go on depositing with its residues, and no one foreign solid stays favoured, with over one atom a nm² of its foreign elements on the face, through all the doses (in unlimited growth, the precursor's) of the last cycle, or of most of the last ones where they swing. One usually is after some dose, so a real film may be impure. Growth doesn't count as self-limited where a longer dose of the precursor, or of a co-reactant with Al or Zn, was found to raise the deposit steeply, to several layers. All four functionals put every checked deposition from a halide, a carbonyl or RuO4 too far uphill, by about half of its enthalpy's mean size, so a lack of growth, or etching, may be false even where they agree. This model missed our pass mark against published processes (70% of each outcome right, and temperatures within 50 K, better than guessing their median and 75% in order). So did an earlier version, whose cases guided its changes. It ran at its own doses, on flat faces, and is fitted to no case, but wasn't built blind to any. Growth counted, self-limited or not, at any temperature that the paper tried, unless one foreign solid stayed favoured. The figures are rev-vdW-DF2's. Its new cases are too few for a pass. Of 6 processes that grew the metal, it grew it in 3, but all of those are just old cases with one more dose. In 6 that grew an oxide or a nitride, it grew no metal, but nothing else either. For 7 precursors, its temperatures of decomposition were a mean 219 K from the published ones (42% of the absolute temperature; +162 K with its sign), or 120 K (23%; +40 K) if their carbon can become graphite, against 85 K for guessing their median. Many of the published ones are only upper bounds, and one is disputed. On the old cases, which are no test of the changes, it grew the metal in 19 of the 24 that did (RPBE in 4, and rev-vdW-DF2 in 2 if every adsorbate crowds every other), and wrongly in 3 of the 11 that didn't. It was off by 78 K (16%; +58 K) in 18 lowest reported temperatures of growth, against 47 K for guessing, and by 267 K (50%; +255 K) in 8 of decomposition, or 126 K (24%; +37 K) with graphite, against 86 K. Temperatures outside 50 to 650 °C count as those ends, and without graphite 9 of the 15 precursors didn't decompose below 650 °C. Most of the processes that grew the metal burn the ligands of Ru, Rh or Ir, and none confirms the model's growth from a chloride, or of a silicide or an aluminide. The model also missed our pass mark on published processes for Co, Cu, Ni, Pt, W and four nitrides, with no silicide or aluminide among them. They were listed beforehand, but the model was then changed after runs on closely related cycles, and a few weren't calculated. In rev-vdW-DF2 it grew the metal in 13 of 15 that did (7 if every adsorbate crowds every other, and 4 in RPBE), though two of those were only a Cu precursor's own decomposition. The count stayed at 13 until more of nitrogen's steps were added, which made it 14, but that came after these results had been seen, so the gain is no test. It grew the metal in just 2 of 12 more that had been set aside as poorer tests. It grew a conducting nitride in 2 of 10 that did, and only from 450 °C. Of 28 that gave an oxide, another nitride or nothing, it wrongly grew the conductor in 11 (4 with that crowding), and nothing in 14. With O₂ or O₃ as the only co-reactant, all 12 processes of Co, Cu, Ni and W really gave oxides, but it gave the metal in 7. It was off by a mean 122 K (23% of the absolute temperature; +89 K with its sign) in 11 lowest reported temperatures of growth, most of all on the nitrides, against 79 K for guessing their median. In 11 temperatures of decomposition, many only bounds and none on Cu or Ni, it was off by 264 K (51%; +264 K), or 135 K (26%; +84 K) with graphite, against 66 K. Those figures count as 650 °C the 2 that didn't grow below that, and the 7 that didn't decompose (1 with graphite)."], "members": [{"member": "Mo((CH3)3CN)2(N(CH3)2)2", "note": "No temperature can be given in RPBE. With shared crowding, 573 K. Any metal from the precursor by itself grows at this compound face's rates, though it would soon cover the face, so such growth may be false. The precursor's carbon has no sink in the model's main runs, so any that stays shuts the face, and limits the growth by assumption. A lack of deposition by the precursor alone, or a window's upper end, is therefore no sign that it's stable. In the other limit, if its carbon can also become graphite with no barrier, which may be too easy, the precursor alone first goes on depositing at 500 °C in rev-vdW-DF2. Near or below the simulated amounts of N*, DFT's layers rebuild the face or react, so their saturation is unsure, and a real face may go on reacting.", "rev-vdW-DF2": 773.0, "r²SCAN+rVV10": 523.0, "optB88-vdW": 798.0}, {"member": "Mo(C6H6)2", "note": "No temperature can be given in rev-vdW-DF2, r²SCAN+rVV10 and RPBE. With shared crowding, 923 K. Any metal from the precursor by itself grows at this compound face's rates, though it would soon cover the face, so such growth may be false. The precursor's carbon has no sink in the model's main runs, so any that stays shuts the face, and limits the growth by assumption. A lack of deposition by the precursor alone, or a window's upper end, is therefore no sign that it's stable. In the other limit, if its carbon can also become graphite with no barrier, which may be too easy, the precursor alone still stops up to 650 °C in rev-vdW-DF2. Other residues, or fragments that don't reach bare C, can still shut the face, so that is no sign of stability either.", "optB88-vdW": 923.0}, {"member": "Mo(CO)6", "note": "No temperature can be given in rev-vdW-DF2, r²SCAN+rVV10, optB88-vdW and RPBE. The precursor's carbon has no sink in the model's main runs, so any that stays shuts the face, and limits the growth by assumption. A lack of deposition by the precursor alone, or a window's upper end, is therefore no sign that it's stable. In the other limit, if its carbon can also become graphite with no barrier, which may be too easy, the precursor alone still stops up to 650 °C in rev-vdW-DF2. Other residues, or fragments that don't reach bare C, can still shut the face, so that is no sign of stability either."}, {"member": "Mo(N(CH3)2)4", "note": "No temperature can be given in RPBE. Any metal from the precursor by itself grows at this compound face's rates, though it would soon cover the face, so such growth may be false. The precursor's carbon has no sink in the model's main runs, so any that stays shuts the face, and limits the growth by assumption. A lack of deposition by the precursor alone, or a window's upper end, is therefore no sign that it's stable.", "rev-vdW-DF2": 448.0, "r²SCAN+rVV10": 498.0, "optB88-vdW": 448.0}, {"member": "MoH2Cp2", "note": "No temperature can be given in rev-vdW-DF2, r²SCAN+rVV10, optB88-vdW and RPBE. Any metal from the precursor by itself grows at this compound face's rates, though it would soon cover the face, so such growth may be false. The precursor's carbon has no sink in the model's main runs, so any that stays shuts the face, and limits the growth by assumption. A lack of deposition by the precursor alone, or a window's upper end, is therefore no sign that it's stable. In the other limit, if its carbon can also become graphite with no barrier, which may be too easy, the precursor alone still stops up to 650 °C in rev-vdW-DF2. Other residues, or fragments that don't reach bare C, can still shut the face, so that is no sign of stability either."}], "agreement": {"margin": 25.0, "all methods": {"on_each_member's_sign": {"agree": 2, "disagree": 0}, "on_each_pair's_order": {"agree": 0, "disagree": 0, "too_close_to_tell": 1}}, "rev-vdW-DF2 against optB88-vdW": {"on_each_member's_sign": {"agree": 2, "disagree": 0}, "on_each_pair's_order": {"agree": 1, "disagree": 0}, "mean_difference": -12.5, "mean_absolute_difference_as_percent_of_the_mean_size": 2.0, "mean_absolute_difference_in_changes_between_members_as_percent_of_their_mean_size": 7.1}, "r²SCAN+rVV10 against optB88-vdW": {"on_each_member's_sign": {"agree": 2, "disagree": 0}, "on_each_pair's_order": {"agree": 0, "disagree": 0, "too_close_to_tell": 1}, "mean_difference": -112.0, "mean_absolute_difference_as_percent_of_the_mean_size": 26.1, "mean_absolute_difference_in_changes_between_members_as_percent_of_their_mean_size": 92.9}}}, {"quantity": "the width of the film's window of self-limited growth up to 400 °C, in K (25 for each temperature in it)", "methods_and_checks": ["Our own mean-field simulations of thermal ALD on one face of the film, every 25 °C from 50 to 650 °C, with rate constants from plane-wave DFT: rev-vdW-DF2's structures and vibrations, and each functional's single points. The model has only the film's own surface and buries free carbon only where a quantity says so, so it can miss the decomposition that ends a real window. It assumes that by-products never return, so that an uphill cycle can run, that a dose of Si or B limits itself, and that just one layer of a compound film can react in a cycle, and mixes freely. It also assumes that H and a co-reactant's own species don't crowd the precursor's, though in DFT's layers they do. Many windows rest on that, so a note gives rev-vdW-DF2's value with shared crowding where it differs. Each cycle has its own list of steps, whose choice can change a carbon-bearing precursor's growth hundreds of times, and decide whether there is any. A full layer can jam, since a step's products need their whole size in it, which can give a false lack of growth. Growth can be very sensitive to those sizes: making one residue 7% smaller cut one cycle's a hundredfold, and giving fragments that differ only in H their own sizes, in place of one, moved some onsets by over 200 K, in several functionals alike. Growth counts as the film's where it's near its composition, the precursor doesn't go on depositing with its residues, and no one foreign solid stays favoured, with over one atom a nm² of its foreign elements on the face, through all the doses (in unlimited growth, the precursor's) of the last cycle, or of most of the last ones where they swing. One usually is after some dose, so a real film may be impure. Growth doesn't count as self-limited where a longer dose of the precursor, or of a co-reactant with Al or Zn, was found to raise the deposit steeply, to several layers. All four functionals put every checked deposition from a halide, a carbonyl or RuO4 too far uphill, by about half of its enthalpy's mean size, so a lack of growth, or etching, may be false even where they agree. This model missed our pass mark against published processes (70% of each outcome right, and temperatures within 50 K, better than guessing their median and 75% in order). So did an earlier version, whose cases guided its changes. It ran at its own doses, on flat faces, and is fitted to no case, but wasn't built blind to any. Growth counted, self-limited or not, at any temperature that the paper tried, unless one foreign solid stayed favoured. The figures are rev-vdW-DF2's. Its new cases are too few for a pass. Of 6 processes that grew the metal, it grew it in 3, but all of those are just old cases with one more dose. In 6 that grew an oxide or a nitride, it grew no metal, but nothing else either. For 7 precursors, its temperatures of decomposition were a mean 219 K from the published ones (42% of the absolute temperature; +162 K with its sign), or 120 K (23%; +40 K) if their carbon can become graphite, against 85 K for guessing their median. Many of the published ones are only upper bounds, and one is disputed. On the old cases, which are no test of the changes, it grew the metal in 19 of the 24 that did (RPBE in 4, and rev-vdW-DF2 in 2 if every adsorbate crowds every other), and wrongly in 3 of the 11 that didn't. It was off by 78 K (16%; +58 K) in 18 lowest reported temperatures of growth, against 47 K for guessing, and by 267 K (50%; +255 K) in 8 of decomposition, or 126 K (24%; +37 K) with graphite, against 86 K. Temperatures outside 50 to 650 °C count as those ends, and without graphite 9 of the 15 precursors didn't decompose below 650 °C. Most of the processes that grew the metal burn the ligands of Ru, Rh or Ir, and none confirms the model's growth from a chloride, or of a silicide or an aluminide. The model also missed our pass mark on published processes for Co, Cu, Ni, Pt, W and four nitrides, with no silicide or aluminide among them. They were listed beforehand, but the model was then changed after runs on closely related cycles, and a few weren't calculated. In rev-vdW-DF2 it grew the metal in 13 of 15 that did (7 if every adsorbate crowds every other, and 4 in RPBE), though two of those were only a Cu precursor's own decomposition. The count stayed at 13 until more of nitrogen's steps were added, which made it 14, but that came after these results had been seen, so the gain is no test. It grew the metal in just 2 of 12 more that had been set aside as poorer tests. It grew a conducting nitride in 2 of 10 that did, and only from 450 °C. Of 28 that gave an oxide, another nitride or nothing, it wrongly grew the conductor in 11 (4 with that crowding), and nothing in 14. With O₂ or O₃ as the only co-reactant, all 12 processes of Co, Cu, Ni and W really gave oxides, but it gave the metal in 7. It was off by a mean 122 K (23% of the absolute temperature; +89 K with its sign) in 11 lowest reported temperatures of growth, most of all on the nitrides, against 79 K for guessing their median. In 11 temperatures of decomposition, many only bounds and none on Cu or Ni, it was off by 264 K (51%; +264 K), or 135 K (26%; +84 K) with graphite, against 66 K. Those figures count as 650 °C the 2 that didn't grow below that, and the 7 that didn't decompose (1 with graphite)."], "members": [{"member": "Mo((CH3)3CN)2(N(CH3)2)2", "note": "Any metal from the precursor by itself grows at this compound face's rates, though it would soon cover the face, so such growth may be false. The precursor's carbon has no sink in the model's main runs, so any that stays shuts the face, and limits the growth by assumption. A lack of deposition by the precursor alone, or a window's upper end, is therefore no sign that it's stable. In the other limit, if its carbon can also become graphite with no barrier, which may be too easy, the precursor alone first goes on depositing at 500 °C in rev-vdW-DF2. Near or below the simulated amounts of N* and Si*, DFT's layers rebuild the face or react, so their saturation is unsure, and a real face may go on reacting.", "rev-vdW-DF2": 0.0, "r²SCAN+rVV10": 0.0, "optB88-vdW": 0.0, "RPBE": 0.0}, {"member": "Mo(C6H6)2", "note": "With shared crowding, 0 K. At 400 °C rev-vdW-DF2 favours solid C after Mo(C6H6)2, by 0.57 eV an atom. The model keeps such atoms on top, for another dose to remove, so a real film may be less pure, or that solid. Any metal from the precursor by itself grows at this compound face's rates, though it would soon cover the face, so such growth may be false. The precursor's carbon has no sink in the model's main runs, so any that stays shuts the face, and limits the growth by assumption. A lack of deposition by the precursor alone, or a window's upper end, is therefore no sign that it's stable. In the other limit, if its carbon can also become graphite with no barrier, which may be too easy, the precursor alone still stops up to 650 °C in rev-vdW-DF2. Other residues, or fragments that don't reach bare C, can still shut the face, so that is no sign of stability either. Near or below the simulated amounts of Si*, DFT's layers rebuild the face or react, so their saturation is unsure, and a real face may go on reacting.", "rev-vdW-DF2": 50.0, "r²SCAN+rVV10": 25.0, "optB88-vdW": 50.0, "RPBE": 0.0}, {"member": "Mo(CO)6", "note": "The precursor's carbon has no sink in the model's main runs, so any that stays shuts the face, and limits the growth by assumption. A lack of deposition by the precursor alone, or a window's upper end, is therefore no sign that it's stable. In the other limit, if its carbon can also become graphite with no barrier, which may be too easy, the precursor alone still stops up to 650 °C in rev-vdW-DF2. Other residues, or fragments that don't reach bare C, can still shut the face, so that is no sign of stability either. Near or below the simulated amounts of Si*, DFT's layers rebuild the face or react, so their saturation is unsure, and a real face may go on reacting.", "rev-vdW-DF2": 0.0, "r²SCAN+rVV10": 0.0, "optB88-vdW": 0.0, "RPBE": 0.0}, {"member": "Mo(N(CH3)2)4", "note": "With shared crowding, 0 K. Any metal from the precursor by itself grows at this compound face's rates, though it would soon cover the face, so such growth may be false. The precursor's carbon has no sink in the model's main runs, so any that stays shuts the face, and limits the growth by assumption. A lack of deposition by the precursor alone, or a window's upper end, is therefore no sign that it's stable.", "rev-vdW-DF2": 25.0, "r²SCAN+rVV10": 25.0, "optB88-vdW": 0.0, "RPBE": 0.0}, {"member": "Mo(PF3)6", "note": "Near or below the simulated amounts of Si*, DFT's layers rebuild the face or react, so their saturation is unsure, and a real face may go on reacting.", "rev-vdW-DF2": 0.0, "r²SCAN+rVV10": 0.0, "optB88-vdW": 0.0, "RPBE": 0.0}, {"member": "MoBr4", "note": "With shared crowding, 0 K. At 350 °C rev-vdW-DF2 favours solid MoBr2 after MoBr4, by 0.09 eV an atom. The model keeps such atoms on top, for another dose to remove, so a real film may be less pure, or that solid. Any metal from the precursor by itself grows at this compound face's rates, though it would soon cover the face, so such growth may be false. MoBr3 leaves as fast as its vapour pressure in the model allows at 400 °C in r²SCAN+rVV10. That rate is an upper bound, and the pressure can be several powers of ten off, so any etching, onset or end of growth there is unsure. In rev-vdW-DF2 at 300 to 400 °C a dose converts or removes nearly all of the main solid in the one layer within reach, so with a deeper reach it might go on. Near or below the simulated amounts of Si*, DFT's layers rebuild the face or react, so their saturation is unsure, and a real face may go on reacting.", "RPBE": 0.0}, {"member": "MoCl4", "note": "With shared crowding, 0 K. At 375 °C rev-vdW-DF2 favours solid MoCl2 after MoCl4, by 0.07 eV an atom. The model keeps such atoms on top, for another dose to remove, so a real film may be less pure, or that solid. In rev-vdW-DF2 at 300 to 400 °C a dose converts or removes nearly all of the main solid in the one layer within reach, so with a deeper reach it might go on. Near or below the simulated amounts of Si*, DFT's layers rebuild the face or react, so their saturation is unsure, and a real face may go on reacting.", "r²SCAN+rVV10": 50.0, "RPBE": 0.0}, {"member": "MoCl5", "note": "In rev-vdW-DF2 at 200 to 400 °C a dose converts or removes nearly all of the main solid in the one layer within reach, so with a deeper reach it might go on. Near or below the simulated amounts of Cl* and Si*, DFT's layers rebuild the face or react, so their saturation is unsure, and a real face may go on reacting.", "rev-vdW-DF2": 0.0, "r²SCAN+rVV10": 0.0, "optB88-vdW": 0.0, "RPBE": 0.0}, {"member": "MoF5", "note": "Any metal from the precursor by itself grows at this compound face's rates, though it would soon cover the face, so such growth may be false. That rate is an upper bound, and the pressure can be several powers of ten off, so any etching, onset or end of growth there is unsure. Growth counts as self-limited at 525 to 650 °C in rev-vdW-DF2; 275 to 650 °C in r²SCAN+rVV10; 325 to 650 °C in optB88-vdW, though it's unlimited at a lower temperature. Only thresholds tell the two apart, so it may still rise in step with the dose. In rev-vdW-DF2 at 400 °C a dose converts or removes nearly all of the main solid in the one layer within reach, so with a deeper reach it might go on. Near or below the simulated amounts of F* and Si*, DFT's layers rebuild the face or react, so their saturation is unsure, and a real face may go on reacting.", "rev-vdW-DF2": 0.0, "RPBE": 0.0}, {"member": "MoF6", "note": "With shared crowding, 0 K. In rev-vdW-DF2 at 250 to 400 °C a dose converts or removes nearly all of the main solid in the one layer within reach, so with a deeper reach it might go on. Near or below the simulated amounts of F* and Si*, DFT's layers rebuild the face or react, so their saturation is unsure, and a real face may go on reacting.", "RPBE": 0.0}, {"member": "MoH2Cp2", "note": "Any metal from the precursor by itself grows at this compound face's rates, though it would soon cover the face, so such growth may be false. The precursor's carbon has no sink in the model's main runs, so any that stays shuts the face, and limits the growth by assumption. A lack of deposition by the precursor alone, or a window's upper end, is therefore no sign that it's stable. In the other limit, if its carbon can also become graphite with no barrier, which may be too easy, the precursor alone still stops up to 650 °C in rev-vdW-DF2. Other residues, or fragments that don't reach bare C, can still shut the face, so that is no sign of stability either. Near or below the simulated amounts of Si*, DFT's layers rebuild the face or react, so their saturation is unsure, and a real face may go on reacting.", "rev-vdW-DF2": 0.0, "r²SCAN+rVV10": 0.0, "optB88-vdW": 0.0, "RPBE": 0.0}, {"member": "MoI4", "note": "With shared crowding, 0 K. At 325 °C rev-vdW-DF2 favours solid MoI2 after MoI4, by 0.13 eV an atom. The model keeps such atoms on top, for another dose to remove, so a real film may be less pure, or that solid. Any metal from the precursor by itself grows at this compound face's rates, though it would soon cover the face, so such growth may be false. MoI3 leaves as fast as its vapour pressure in the model allows at 425 °C in r²SCAN+rVV10. That rate is an upper bound, and the pressure can be several powers of ten off, so any etching, onset or end of growth there is unsure. In rev-vdW-DF2 MoI4's dose is over 10,000 times its vapour pressure at 50 to 75 °C, so it would probably just condense there. The model doesn't let it, so any growth there may be false. In rev-vdW-DF2 at 225 to 400 °C a dose converts or removes nearly all of the main solid in the one layer within reach, so with a deeper reach it might go on. Near or below the simulated amounts of Si*, DFT's layers rebuild the face or react, so their saturation is unsure, and a real face may go on reacting.", "RPBE": 0.0}, {"member": "MoO2Br2", "note": "SiO leaves as fast as its vapour pressure in the model allows at 550 to 650 °C in rev-vdW-DF2; 550 to 650 °C in optB88-vdW; 425 to 475 °C in RPBE. That rate is an upper bound, and the pressure can be several powers of ten off, so any etching, onset or end of growth there is unsure. Near or below the simulated amounts of O*, DFT's layers rebuild the face or react, so their saturation is unsure, and a real face may go on reacting.", "rev-vdW-DF2": 0.0, "r²SCAN+rVV10": 0.0, "optB88-vdW": 0.0, "RPBE": 0.0}, {"member": "MoO2Cl2", "note": "SiO leaves as fast as its vapour pressure in the model allows at 550 to 650 °C in rev-vdW-DF2; 550 to 650 °C in optB88-vdW; 425 to 475 °C in RPBE. That rate is an upper bound, and the pressure can be several powers of ten off, so any etching, onset or end of growth there is unsure. Near or below the simulated amounts of O*, DFT's layers rebuild the face or react, so their saturation is unsure, and a real face may go on reacting.", "rev-vdW-DF2": 0.0, "r²SCAN+rVV10": 0.0, "optB88-vdW": 0.0, "RPBE": 0.0}, {"member": "MoOCl4", "note": "SiO leaves as fast as its vapour pressure in the model allows at 550 to 650 °C in rev-vdW-DF2; 550 to 650 °C in optB88-vdW; 425 to 475 °C in RPBE. That rate is an upper bound, and the pressure can be several powers of ten off, so any etching, onset or end of growth there is unsure. Near or below the simulated amounts of Cl*, O* and Si*, DFT's layers rebuild the face or react, so their saturation is unsure, and a real face may go on reacting.", "rev-vdW-DF2": 0.0, "r²SCAN+rVV10": 0.0, "optB88-vdW": 0.0, "RPBE": 0.0}]}]}